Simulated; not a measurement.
{"formula": "Fr2RbPbF6", "space_group": "Fm-3m", "property": "band gap", "method": {"name": "HSE06, without phonons or spin–orbit coupling, but for the values that name the coupling", "program": "dft", "known_error": "We have no test on such magnets, and in our tests on 44 magnetic insulators of 3d metals HSE06 missed the measured gap by 0.7 eV on average."}, "notes": ["Whether the gap is direct is judged in the zone of the magnetic cell, which is twice as large as the crystal's primitive cell and folds its bands.", "That is with the moments along c, and is only an estimate, since a magnet's band edges may be other states in the two methods.", "The remaining notes are on the crystal's structure and ground state.", "Nearly all the compounds of Fr from which the hull is built are copies of like elements' compounds, so a missing competing phase is likelier than usual.", "r²SCAN can choose the wrong magnetic order, or give one to a crystal that really has none."], "caution": "The crystal's structure or ground state is in some doubt; see the notes after the results.", "values": {"band_gap_eV": 1.43, "gap_type": "indirect", "least_direct_gap_eV": 1.53, "band_gap_with_spin_orbit_eV": 1.43, "sizes_of_the_largest_moments_within_atomic_spheres_μB": {"Pb": 0.19, "F": 0.1}}, "structure": {"cell": {"a": 9.797}, "sites": [["Fr", "8c", 0.25, 0.25, 0.25], ["Rb", "4a", 0, 0, 0], ["Pb", "4b", 0.5, 0.5, 0.5], ["F", "24e", 0.2718, 0, 0]], "relaxed_in": "r²SCAN", "starting_structure": "a guess, made by putting other elements into another crystal's structure, with its cell estimated from like compounds, by learned potentials and a fit to DFT's volumes"}, "ground_state": {"method": "r²SCAN", "program": "dft", "energy_above_hull_meV_per_atom": 30, "band_gap_eV": 0.56, "band_gap_with_spin_orbit_eV": 0.56, "magnetic_order": "antiferromagnetic", "kind_of_order_is_decided_in_this_method": false}, "notes_on_the_results": {"notes": ["Spin–orbit coupling doesn't change the gap in r²SCAN on this structure, and so is taken not to change HSE06's.", "The coupling changes the ground state's gap by at most a third, and on average narrows its direct gaps by under a third of the least one, so the bands are taken not to be inverted by it.", "The remaining notes are on the crystal's structure and ground state.", "The magnetic order is undecided, since the lowest states are too close to rank with confidence.", "The gap depends on the order: in r²SCAN and on the same k-points, another state, with a net moment of 1.0 μB per formula unit, has a gap that is 0.35 eV narrower.", "By the formula's charges, its Pb has a partly filled s shell, so in the real crystal those ions may split into two valences, and have no moments. In our tests the lowest forms of BaBiO₃, SrBiO₃ and BiO₂ had two Bi sites and no moments."]}, "run_times": {"this_property": ["HSE06 single point with band energies (20 atoms, 16 k-points, bands at 3 k-points, spin-polarised): 35 s on 32 vCPUs (AMD EPYC)."]}}